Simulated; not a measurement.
{"formula": "Y5GaS9", "space_group": "P-1", "property": "orbital make-up of the electronic states", "method": {"name": "r²SCAN+rVV10, with Löwdin's projections of the states", "program": "our DFT code", "known_error": "In our tests on 61 crystals, our DFT code and VASP agreed within 0.05 eV on a centre and 1 point on a share nine times in ten, but another choice of orbitals often changes a share by 10 to 60% of itself, and typically moves a centre by 0.1 eV, or by 0.3 for an early metal's d and 0.7 for a metal's p."}, "notes": ["Our DFT code projects the states on free atoms' orbitals, made orthogonal by Löwdin's method, and our own script averages over energy, so counts and shares are approximate.", "A shell's centre is the mean energy of the middle 80% of its filled states, over all its element's atoms, and its marks are the means around their 10% and 90% points. Its count includes its share of the bonds, so a formally empty shell has one too.", "Energies are from the valence-band top, and states are counted down to −17 eV. A shell may have gaps between its marks, so its centre is a mean and needn't be a level. Weight in a distant band can pull a mark far out, and the centre too.", "The shares of the highest filled and the lowest empty state are means over any states that are degenerate with them. Those within 0.3 eV can differ, since a flatter band nearby can outweigh that state.", "The rest of the states lies in shells that aren't named, such as most elements' outer s, or in no orbital, as between the atoms. Most metals' empty p shells aren't projected on, so their neighbours' counts and shares take in part of that weight.", "The d shell of Y is wide enough to take in part of the neighbours' states, so its weight in the filled states can be too high.", "The remaining notes are on the crystal's structure and ground state.", "The gap in r²SCAN+rVV10 is typically 20 to 30% too narrow, by our tests."], "structure": {"cell": {"a": 7.938, "b": 10.174, "c": 10.308, "alpha": 106.14, "beta": 100.08, "gamma": 101.85}, "sites": [["Y", "2i", 0.0372, 0.1953, 0.4577], ["Y", "2i", 0.1359, 0.8557, 0.2214], ["Y", "2i", 0.2486, 0.4883, 0.0144], ["Y", "2i", 0.3118, 0.8191, 0.8756], ["Y", "2i", 0.3624, 0.1571, 0.7641], ["Ga", "2i", 0.379, 0.5963, 0.474], ["S", "2i", 0.0509, 0.6675, 0.9567], ["S", "2i", 0.0888, 0.9793, 0.813], ["S", "2i", 0.1406, 0.3228, 0.7382], ["S", "2i", 0.1927, 0.659, 0.606], ["S", "2i", 0.2279, 0.0036, 0.4929], ["S", "2i", 0.3323, 0.3528, 0.3995], ["S", "2i", 0.3484, 0.6772, 0.2839], ["S", "2i", 0.4171, 0.9919, 0.1534], ["S", "2i", 0.4812, 0.334, 0.0371]], "relaxed_in": "r²SCAN+rVV10", "starting_structure": "a guess, made by putting other elements into another crystal's structure, and relaxing or resizing it with learned potentials"}, "values": {"filled_shells": {"Y 4d": {"electrons_per_atom": 1.7, "centre_eV": null, "lower_mark_eV": null, "upper_mark_eV": -1.1}, "Ga 4s": {"electrons_per_atom": 0.9, "centre_eV": -7.08, "lower_mark_eV": -12.7, "upper_mark_eV": -4.5}, "Ga 4p": {"electrons_per_atom": 1.6, "centre_eV": null, "lower_mark_eV": null, "upper_mark_eV": -1.7}, "S 3p": {"electrons_per_atom": 4.7, "centre_eV": -1.76, "lower_mark_eV": -3.2, "upper_mark_eV": -0.5}}, "shares_within_0.3_eV_of_the_valence_band_top_percent": {"S 3p": 93, "Y 4d": 5, "the rest": 2}, "shares_within_0.3_eV_of_the_conduction_band_bottom_percent": {"Y 4d": 79, "S 3p": 10, "Ga 4s": 4, "Ga 4p": 1, "the rest": 7}, "shares_of_the_highest_filled_state_percent": {"S 3p": 95, "Y 4d": 4, "the rest": 2}, "shares_of_the_lowest_empty_state_percent": {"Y 4d": 80, "S 3p": 9, "Ga 4s": 3, "the rest": 7}}, "ground_state": {"method": "r²SCAN+rVV10", "program": "our DFT code", "energy_above_hull_meV_per_atom": 30, "magnetic_order": "none"}, "notes_on_the_results": {"notes": ["Part of Y 4d lies far down, among the s bands, which pull its lower mark down to −11.4 eV, and can pull its centre too, which comes out at −3.10 eV, so neither is given as a value.", "Part of Ga 4p lies far down, among the s bands, which pull its lower mark down to −11.8 eV, and can pull its centre too, which comes out at −5.63 eV, so neither is given as a value."]}, "run_times": {"this_property": ["Our DFT code, r²SCAN+rVV10 single point with density of states (30 atoms, 36 k-points, 288-point k-mesh for the density of states): 4.2 min on 16 vCPUs (AMD EPYC)."]}}